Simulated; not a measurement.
{"series": "incorporation of an adatom, as the crystal changes (dopant: Ga; its sublattice: cation sites; face: (10-10); cover: none)", "what_changes": "the crystal", "about": "These values are gathered from the members' own records, and the series may have further members that aren't given here. A pair of members is compared in the methods that have both. The methods disagree on it if two put it in opposite orders, each by more than any stated margin, and it's otherwise too close to tell if one is within that margin. Signs are counted likewise. A percentage is null where the mean size is within the margin. Agreement between methods doesn't show that they're right.", "quantities": [{"quantity": "the incorporation energy, in eV", "methods_and_checks": ["Plane-wave PAW DFT on slabs in the DFT code, with no zero-point terms. A learned potential proposed the structures, r²SCAN+rVV10 converged them, and any other method is a single point on those. This sort of energy hasn't been checked against measurements. RPBE has no dispersion term, so can put a state that dispersion binds, as it does a large adsorbed molecule, far too high. The methods' agreement is therefore also counted without it."], "members": [{"member": "AlN", "r²SCAN+rVV10": 1.51, "HSE06-D3(BJ)": 1.55, "rev-vdW-DF2": 1.53, "RPBE": 1.57, "ωB97M-V": 1.56}, {"member": "InN", "note": "The program warned of one of its states in HSE06-D3(BJ).", "r²SCAN+rVV10": -1.19, "HSE06-D3(BJ)": -1.18, "rev-vdW-DF2": -1.18, "RPBE": -1.27}], "agreement": {"margin": 0.03, "all methods but RPBE": {"on_each_member's_sign": {"agree": 2, "disagree": 0}, "on_each_pair's_order": {"agree": 1, "disagree": 0}}, "all methods": {"on_each_member's_sign": {"agree": 2, "disagree": 0}, "on_each_pair's_order": {"agree": 1, "disagree": 0}}, "HSE06-D3(BJ) against r²SCAN+rVV10": {"on_each_member's_sign": {"agree": 2, "disagree": 0}, "on_each_pair's_order": {"agree": 1, "disagree": 0}, "mean_difference": 0.025, "mean_absolute_difference_as_percent_of_the_mean_size": 1.9, "mean_absolute_difference_in_changes_between_members_as_percent_of_their_mean_size": 1.1}, "rev-vdW-DF2 against r²SCAN+rVV10": {"on_each_member's_sign": {"agree": 2, "disagree": 0}, "on_each_pair's_order": {"agree": 1, "disagree": 0}, "mean_difference": 0.015, "mean_absolute_difference_as_percent_of_the_mean_size": 1.1, "mean_absolute_difference_in_changes_between_members_as_percent_of_their_mean_size": 0.4}, "RPBE against r²SCAN+rVV10": {"on_each_member's_sign": {"agree": 2, "disagree": 0}, "on_each_pair's_order": {"agree": 1, "disagree": 0}, "mean_difference": -0.01, "mean_absolute_difference_as_percent_of_the_mean_size": 5.2, "mean_absolute_difference_in_changes_between_members_as_percent_of_their_mean_size": 5.2}}}]}